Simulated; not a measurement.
{"formula": "GaTi5S8", "space_group": "Cm", "property": "orbital make-up of the electronic states", "method": {"name": "r²SCAN, with Löwdin's projections of the states", "program": "our DFT code", "known_error": "In our tests on 61 crystals, our DFT code and VASP agreed within 0.05 eV on a centre and 1 point on a share nine times in ten, but another choice of orbitals often changes a share by 10 to 60% of itself, and typically moves a centre by 0.1 eV, or by 0.3 for an early metal's d and 0.7 for a metal's p."}, "notes": ["Our DFT code projects the states on free atoms' orbitals, made orthogonal by Löwdin's method, and our own script averages over energy, so counts and shares are approximate.", "A shell's centre is the mean energy of the middle 80% of its filled states, over all its element's atoms, and its marks are the means around their 10% and 90% points. Its count includes its share of the bonds, so a formally empty shell has one too.", "Energies are from the Fermi level, and states are counted down to −17 eV. A shell may have gaps between its marks, so its centre is a mean and needn't be a level. Weight in a distant band can pull a mark far out, and the centre too.", "Densities of states are of both spins, and are converged to about 5%, except beside narrow peaks and in dips. Those at the Fermi level are averaged over about 0.1 eV, so beside a steep edge they take in its tail.", "The rest of the states lies in shells that aren't named, such as most elements' outer s, or in no orbital, as between the atoms. Most metals' empty p shells aren't projected on, so their neighbours' counts and shares take in part of that weight.", "The remaining notes are on the crystal's structure and ground state.", "Without a U, r²SCAN can turn an insulating sulfide or selenide with moments into a metal, as r²SCAN did GaV₄S₈ in our tests, though most such metals had no gap in HSE06 either.", "r²SCAN can give a metal moments that are too large, or that the real one lacks, and can choose the wrong order."], "caution": "The crystal's structure or ground state is in some doubt; see the notes after the results.", "values": {"filled_shells": {"Ga 4s": {"electrons_per_atom": 1.8, "centre_eV": -4.62, "lower_mark_eV": -7.1, "upper_mark_eV": -2.3}, "Ga 4p": {"electrons_per_atom": 1.0, "centre_eV": null, "lower_mark_eV": null, "upper_mark_eV": -1.7}, "Ti 3d": {"electrons_per_atom": 2.8, "centre_eV": -3.1, "lower_mark_eV": null, "upper_mark_eV": -0.3}, "S 3p": {"electrons_per_atom": 4.6, "centre_eV": -4.15, "lower_mark_eV": -6.1, "upper_mark_eV": -2.4}}, "states_at_the_fermi_level_per_eV_per_atom": 0.4, "mean_states_per_eV_per_atom_in_ranges_from_the_fermi_level": {"−1.5 to 0 eV": 0.24, "−0.3 to 0 eV": 0.5, "0 to 0.3 eV": 0.53, "0 to 1.5 eV": 0.86}, "shares_at_the_fermi_level_percent": {"Ti 3d": 84, "S 3p": 11, "Ga 4p": 1, "the rest": 4}, "states_at_the_fermi_level_per_eV_per_atom_of_its_element": {"Ga 4s": 0.018, "Ga 4p": 0.074, "Ti 3d": 0.95, "S 3p": 0.076}}, "structure": {"cell": {"a": 17.797, "b": 3.429, "c": 8.909, "beta": 104.21}, "sites": [["Ga", "2a", 0, 0, 0], ["Ti", "2a", 0.1254, 0, 0.4227], ["Ti", "2a", 0.1656, 0, 0.7785], ["Ti", "2a", 0.4576, 0, 0.4308], ["Ti", "2a", 0.7534, 0, 0.0754], ["Ti", "2a", 0.7968, 0, 0.4374], ["S", "2a", 0.0353, 0, 0.5913], ["S", "2a", 0.2184, 0, 0.2601], ["S", "2a", 0.2961, 0, 0.9296], ["S", "2a", 0.37, 0, 0.5993], ["S", "2a", 0.5472, 0, 0.2567], ["S", "2a", 0.6207, 0, 0.9286], ["S", "2a", 0.701, 0, 0.5977], ["S", "2a", 0.8836, 0, 0.2642]], "relaxed_in": "r²SCAN", "starting_structure": "a guess, made by putting other elements into another crystal's structure, and relaxing or resizing it with learned potentials"}, "ground_state": {"method": "r²SCAN", "program": "our DFT code", "energy_above_hull_meV_per_atom": 71, "magnetic_order": "antiferromagnetic", "kind_of_order_is_decided_in_this_method": false}, "notes_on_the_results": {"notes": ["Part of Ga 4p lies far down, among the s bands, which pull its lower mark down to −14.0 eV, and can pull its centre too, which comes out at −6.03 eV, so neither is given as a value.", "Part of Ti 3d lies far down, among the s bands, which pull its lower mark down to −8.1 eV, so that isn't given as a value.", "Within 1.5 eV of the Fermi level the density of states, per eV and atom and averaged over about 0.1 eV, is highest (1.20) at +1.35 eV. Unaveraged, it is under 0.002, as in a gap or a very light band, from about −1.27 to −0.97 eV.", "The remaining notes are on the crystal's structure and ground state.", "The magnetic order is undecided, since the lowest states are too close to rank with confidence."]}, "run_times": {"this_property": ["Our DFT code, r²SCAN single point with density of states (28 atoms, 11×11×11 k-mesh, 20×20×20 k-mesh for the density of states, spin-polarised): 67 min on 32 vCPUs (AMD EPYC)."]}}